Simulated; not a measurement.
{"series": "Pairs of O on a site of P with a defect on a site of In in zinc-blende InP, at the charge 0", "what_changes": "the partner", "about": "These values are gathered from the members' own records, and the series may have further members that aren't given here. A pair of members is compared in the methods that have both. The methods disagree on it if two put it in opposite orders, each by more than any stated margin, and it's otherwise too close to tell if one is within that margin. Signs are counted likewise. A percentage is null where the mean size is within the margin. Agreement between methods doesn't show that they're right.", "quantities": [{"quantity": "the relaxation volume, in Å³", "methods_and_checks": ["Plane-wave PAW DFT, from supercells' stresses, with each method on its own lattice. Against measurements, and as a share of their mean size, HSE06 missed the volumes of 12 dopants in Si, Ge, GaAs and diamond by 20% on average, the pressure shifts of 16 levels in Si, Ge, GaAs and InP by 19%, and the traceless dipoles of 6 defects in Si and diamond by 26%, with every clear sign right. Most of those levels' shifts are largely the band's own. No other host was checked, and so no oxide or nitride."], "members": [{"member": "Be on a site of In", "HSE06": -31.1, "DD-r²SCAN": -31.0, "r²SCAN": -31.5}, {"member": "Cd on a site of In", "HSE06": -13.9, "DD-r²SCAN": -15.2, "r²SCAN": -15.9}, {"member": "Mg on a site of In", "HSE06": -26.5, "DD-r²SCAN": -26.5, "r²SCAN": -26.7}, {"member": "Si on a site of In", "HSE06": -33.2, "DD-r²SCAN": -33.4, "r²SCAN": -33.8}, {"member": "Sn on a site of In", "HSE06": -15.8, "DD-r²SCAN": -15.7, "r²SCAN": -15.6}], "agreement": {"margin": 0.7, "all methods": {"on_each_member's_sign": {"agree": 5, "disagree": 0}, "on_each_pair's_order": {"agree": 9, "disagree": 0, "too_close_to_tell": 1}}, "DD-r²SCAN against HSE06": {"on_each_member's_sign": {"agree": 5, "disagree": 0}, "on_each_pair's_order": {"agree": 9, "disagree": 0, "too_close_to_tell": 1}, "mean_difference": -0.26, "mean_absolute_difference_as_percent_of_the_mean_size": 1.4, "mean_absolute_difference_in_changes_between_members_as_percent_of_their_mean_size": 5.8}, "r²SCAN against HSE06": {"on_each_member's_sign": {"agree": 5, "disagree": 0}, "on_each_pair's_order": {"agree": 9, "disagree": 0, "too_close_to_tell": 1}, "mean_difference": -0.6, "mean_absolute_difference_as_percent_of_the_mean_size": 2.8, "mean_absolute_difference_in_changes_between_members_as_percent_of_their_mean_size": 8.9}}}]}